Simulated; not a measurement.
{"series": "Pairs of a vacancy of N with a defect on a site of N in zinc-blende BN, at the charge 0", "what_changes": "the partner", "about": "These values are gathered from the members' own records, and the series may have further members that aren't given here. A pair of members is compared in the methods that have both. The methods disagree on it if two put it in opposite orders, each by more than any stated margin, and it's otherwise too close to tell if one is within that margin. Signs are counted likewise. A percentage is null where the mean size is within the margin. Agreement between methods doesn't show that they're right.", "quantities": [{"quantity": "the relaxation volume, in Å³", "methods_and_checks": ["Plane-wave PAW DFT, from supercells' stresses, with each method on its own lattice. Against measurements, and as a share of their mean size, HSE06 missed the volumes of 12 dopants in Si, Ge, GaAs and diamond by 20% on average, the pressure shifts of 16 levels in Si, Ge, GaAs and InP by 19%, and the traceless dipoles of 6 defects in Si and diamond by 26%, with every clear sign right. Most of those levels' shifts are largely the band's own. No other host was checked, and so no oxide or nitride."], "members": [{"member": "C on a site of N", "HSE06": 0.8, "DD-r²SCAN": 0.9, "r²SCAN": 0.9}, {"member": "O on a site of N", "HSE06": -1.0, "DD-r²SCAN": -0.9, "r²SCAN": -0.8}], "agreement": {"margin": 0.7, "all methods": {"on_each_member's_sign": {"agree": 2, "disagree": 0}, "on_each_pair's_order": {"agree": 1, "disagree": 0}}, "DD-r²SCAN against HSE06": {"on_each_member's_sign": {"agree": 2, "disagree": 0}, "on_each_pair's_order": {"agree": 1, "disagree": 0}, "mean_difference": 0.1, "mean_absolute_difference_as_percent_of_the_mean_size": 11.1, "mean_absolute_difference_in_changes_between_members_as_percent_of_their_mean_size": 0.0}, "r²SCAN against HSE06": {"on_each_member's_sign": {"agree": 2, "disagree": 0}, "on_each_pair's_order": {"agree": 1, "disagree": 0}, "mean_difference": 0.15, "mean_absolute_difference_as_percent_of_the_mean_size": 16.7, "mean_absolute_difference_in_changes_between_members_as_percent_of_their_mean_size": 5.6}}}]}